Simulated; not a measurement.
{"formula": "Cs3OAt", "space_group": "P6_3/mmc", "property": "Bader charges", "method": {"name": "r²SCAN+rVV10, with Bader's analysis of the density", "program": "our DFT code", "known_error": "In our tests on over 100 crystals, our DFT code's and VASP's mean charges of an element differed by 0.01 e in the median, and by about 0.3 e at most, in perchlorates, where our DFT code's match a calculation with all the electrons."}, "notes": ["A Bader charge is not an oxidation state: in a salt it's usually smaller, and in an alloy it also counts how the atoms share the space.", "Our own script averages the atoms' charges, and gives any maximum of the density on a bond between two like atoms of a non-metal or metalloid to those atoms.", "The values leave out spin–orbit coupling.", "The remaining notes are on the crystal's structure and ground state.", "Rough estimates, from structures that learned potentials relaxed, put some other structures of this formula higher, and DFT didn't calculate them.", "Nearly all the compounds of At from which the hull is built are copies of like elements' compounds, so a missing competing phase is likelier than usual.", "Spin–orbit coupling, left out unless a result names it, is strong in At. In our r²SCAN tests it raised four astatides' formation energies by 0.2 eV per At atom, lowered KAtF₄'s by as much, and narrowed the astatides' gaps by up to 0.9 eV.", "The gap in r²SCAN+rVV10 is typically 20 to 30% too narrow, by our tests."], "values": {"mean_charges_e": {"Cs": 0.74, "O": -1.43, "At": -0.79}, "mean_basin_volumes_Å3": {"Cs": 39.5, "O": 17.9, "At": 65.2}}, "structure": {"cell": {"a": 8.099, "c": 7.098}, "sites": [["Cs", "6h", 0.8449, 0.6898, 0.25], ["O", "2a", 0, 0, 0], ["At", "2c", "1/3", "2/3", 0.25]], "relaxed_in": "r²SCAN+rVV10", "starting_structure": "a guess, made by putting other elements into another crystal's structure, with its cell estimated from like compounds, by learned potentials and a fit to DFT's volumes"}, "ground_state": {"method": "r²SCAN+rVV10", "program": "our DFT code", "energy_above_hull_meV_per_atom": 0, "magnetic_order": "none"}, "run_times": {"this_property": ["Our DFT code, r²SCAN+rVV10 single point with Bader charges (10 atoms, 150 k-points): 51 s on 4 vCPUs (Intel Xeon)."]}}